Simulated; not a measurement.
{"property": "how strain changes a point defect's energies", "host": "germanium", "formula": "Ge", "defect": "Fe on a site of Ge", "symbol": "Fe_Ge", "method": "Plane-wave PAW DFT, in a supercell of 256 sites with one k-point away from Γ, Gaussian smearing of 0.01 eV and no symmetry, at 0 K and without vibrations, dispersion or spin–orbit coupling. Each charge starts from its own lowest site, structure and spin, which a search of many sites, rebonded shapes and random moves had found in r²SCAN and HSE06, without strain. Other low shapes or spins were tried again here, and any that came lower was taken. HSE06 relaxed the atoms to 0.005 eV/Å without strain, and to 0.01 at each strain of the series. DD-r²SCAN and r²SCAN each moved the atoms again, without strain. Each method has its own lattice and elastic constants, and its cutoff's middle is 390 eV in HSE06, 570 eV in DD-r²SCAN and 570 eV in r²SCAN. DD-r²SCAN is a dielectric-dependent global hybrid on r²SCAN, whose 5.8% of exact exchange is the inverse of r²SCAN's optical permittivity. Each relaxed cell was searched for lower electronic states, with an open shell's net spin held. A strained one starts from the unstrained structure and magnetic order, so another form may come lower under strain. Dipoles come from the stress less the perfect supercell's, averaged over the defect's own symmetry. Charged formation energies have Kumagai and Oba's correction, with r²SCAN's static permittivity and its slope in the strain. Their dipoles take the band edge's own slope, in place of the program's estimated offset.", "known_error": "Against measurements, and as a share of their mean size, HSE06 missed the volumes of 12 dopants in Si, Ge, GaAs and diamond by 20% on average, the pressure shifts of 16 levels in Si, Ge, GaAs and InP by 19%, and the traceless dipoles of 6 defects in Si and diamond by 26%, with every clear sign right. Most of those levels' shifts are largely the band's own. No other host was checked, and so no oxide or nitride.", "definitions": "Strain and stress are positive in tension. The conventional cell's a lies along x and its b in the plane of x and y, and tensors are listed as xx, yy, zz, yz, xz and xy. The elastic dipole is minus the formation energy's slope in the strain, with the atoms' chemical potentials fixed. The relaxation volume is that energy's slope in the pressure, where 1 Å³ is 6.24 meV/GPa. It's the crystal's change of volume at a fixed number of sites. An atom's listed neighbours are only its nearest, and may leave out bonds that are over about a tenth longer. A charged defect's values depend on where its electrons go, and have the Fermi level tied to the valence band's top unless they name the conduction band. Where a strain splits either edge, dipoles and slopes take its mean, while the series takes the highest valence state and the lowest conduction one. Germanium's gap and conduction edge are taken at L, as in the real crystal, though a method can put Γ lower. Under biaxial strain the crystal is a film on the named plane with a free face, and under uniaxial stress a bar along the named direction with free sides, both by linear elasticity. Slopes are for the printed orientation under each equivalent plane or direction. The series takes at each sign the one that lowers the energy most, as if the defect could turn. Each charge is oriented and turned by itself, so the difference of two charges' printed slopes needn't be a level's.", "notes": ["In this host relaxation volumes, and the slopes that follow from them, depend on the supercell's size. In r²SCAN a larger supercell changed 9 of 13 tested states' relaxation volumes in this host by 12 to 36%.", "At the charge -1: Another spin lay close in the search, so the spin is uncertain."], "host_crystal": {"space_group": "Fd-3m", "a_b_c_Å": {"HSE06": [5.686, 5.686, 5.686], "DD-r²SCAN": [5.667, 5.667, 5.667], "r²SCAN": [5.676, 5.676, 5.676]}, "volume_per_atom_Å3": {"HSE06": 22.98, "DD-r²SCAN": 22.75, "r²SCAN": 22.86}, "bulk_modulus_GPa": {"HSE06": 72, "DD-r²SCAN": 74, "r²SCAN": 72}, "elastic_constants_in_HSE06_GPa": {"C11": 128, "C12": 44, "C44": 68}, "band_gap_eV": {"HSE06": 0.74, "DD-r²SCAN": 0.67, "r²SCAN": 0.43}, "gap_under_pressure_meV_per_GPa": {"HSE06": 50.6, "DD-r²SCAN": 48.4, "r²SCAN": 46.5}, "dipole_to_add_per_unit_charge_for_the_conduction_band_in_HSE06_eV": [3.7, 3.7, 3.7, 0.0, 0.0, 0.0]}, "states": [{"charge": -1, "net_spin_μB": 5, "structure_in_HSE06": {"point_group_within_0.04_Å": "-43m", "in_words": "One Fe has 4 Ge at 2.44 Å, and lies on a site of Ge, which in the perfect crystal has 4 neighbours at a mean 2.46 Å. The largest moments, in μB, are 3.76 on Fe, 0.10 on Ge, 0.10 on Ge and 0.10 on Ge.", "nearest_atoms_Å": ["Fe 0.00 0.00 0.00", "Ge 1.41 -1.41 -1.41", "Ge -1.41 1.41 -1.41", "Ge -1.41 -1.41 1.41", "Ge 1.41 1.41 1.41"]}, "Bader_charges_and_volumes_in_HSE06": "Fe +0.55 e and 17.1 Å³", "elastic_dipole_eV": {"HSE06": [0.9, 0.9, 0.9, 0.0, 0.0, 0.0], "DD-r²SCAN": [0.6, 0.6, 0.6, 0.0, 0.0, 0.0], "r²SCAN": [0.4, 0.4, 0.4, 0.0, 0.0, 0.0]}, "relaxation_volume_Å3": {"HSE06": 2.1, "DD-r²SCAN": 1.4, "r²SCAN": 0.8}, "relaxation_volume_with_the_Fermi_level_at_the_conduction_band_Å3": {"HSE06": -6.0, "DD-r²SCAN": -6.4, "r²SCAN": -6.6}, "slopes_of_the_formation_energy": {"meV_per_%_of_biaxial_strain": {"(0 0 1), (0 1 0), (1 0 0)": {"HSE06": -12, "DD-r²SCAN": -8, "r²SCAN": -5}}, "meV_per_%_of_strain_under_uniaxial_stress": {"[1 1 0], [1 -1 0], [1 0 -1], [0 1 1], [1 0 1], [0 1 -1]": {"HSE06": -6, "DD-r²SCAN": -4, "r²SCAN": -2}}}}, {"charge": -2, "net_spin_μB": 4, "structure_in_HSE06": {"point_group_within_0.04_Å": "-42m", "in_words": "One Fe has 4 Ge at 2.42 Å, and lies on a site of Ge, which in the perfect crystal has 4 neighbours at a mean 2.46 Å. The largest moments, in μB, are 3.45 on Fe.", "nearest_atoms_Å": ["Fe 0.00 0.00 0.00", "Ge 1.39 -1.40 -1.39", "Ge -1.39 1.40 -1.39", "Ge -1.39 -1.40 1.39", "Ge 1.39 1.40 1.39"]}, "Bader_charges_and_volumes_in_HSE06": "Fe +0.53 e and 16.8 Å³", "elastic_dipole_eV": {"HSE06": [1.8, 2.9, 1.8, 0.0, 0.0, 0.0], "DD-r²SCAN": [0.7, 2.4, 0.7, 0.0, 0.0, 0.0], "r²SCAN": [0.2, 1.9, 0.2, 0.0, 0.0, 0.0]}, "relaxation_volume_Å3": {"HSE06": 4.8, "DD-r²SCAN": 2.7, "r²SCAN": 1.6}, "relaxation_volume_with_the_Fermi_level_at_the_conduction_band_Å3": {"HSE06": -11.4, "DD-r²SCAN": -12.8, "r²SCAN": -13.3}, "slopes_of_the_formation_energy": {"meV_per_%_of_biaxial_strain": {"(0 0 1), (1 0 0)": {"HSE06": -35, "DD-r²SCAN": -26, "r²SCAN": -19}, "(0 1 0)": {"HSE06": -16, "DD-r²SCAN": 2, "r²SCAN": 10}}, "meV_per_%_of_strain_under_uniaxial_stress": {"[1 1 0], [1 -1 0], [0 1 1], [0 1 -1]": {"HSE06": -17, "DD-r²SCAN": -13, "r²SCAN": -9}, "[1 0 -1], [1 0 1]": {"HSE06": -8, "DD-r²SCAN": 1, "r²SCAN": 5}}}}], "levels": [{"transition": "(-1/-2)", "notes": ["In r²SCAN it lies outside the gap."], "above_the_valence_band_eV": {"HSE06": 0.48, "DD-r²SCAN": 0.61, "r²SCAN": 0.5}, "growth_of_its_distance_from_the_valence_band_meV_per_GPa": {"HSE06": 17, "DD-r²SCAN": 9, "r²SCAN": 5}, "growth_of_its_distance_from_the_conduction_band_meV_per_GPa": {"HSE06": 34, "DD-r²SCAN": 40, "r²SCAN": 42}}], "agreement_of_the_methods": "Each of the defect's volumes and slopes has 3 methods. Of the 10 that aren't close to zero, they differ on the sign of 1 (the biaxial slope for the charge -2 on (0 1 0)), and their range is a median 52% of the largest size. They agree on the order of the charges' volumes.", "series_in_HSE06": {"hydrostatic_pressure": {"volume_change_%": [-1.5, 0.0, 1.5], "pressure_GPa": [1.13, 0.0, -1.04], "band_gap_eV": [0.796, 0.74, 0.686], "charge_-1": {"change_in_formation_energy_meV": [14, 0, -15], "mean_distance_from_Fe_to_its_4_nearest_Ge_Å": [2.424, 2.437, 2.449]}, "charge_-2": {"change_in_formation_energy_meV": [31, 0, -34], "mean_distance_from_Fe_to_its_4_nearest_Ge_Å": [2.405, 2.418, 2.43]}, "(-1/-2)_above_the_valence_band_eV": [0.502, 0.485, 0.466]}, "biaxial_strain_on_(0 0 1)_unless_another_is_named": {"strain_%": [-2.0, -1.0, 0.0, 1.0, 2.0], "stress_GPa": [-3.05, -1.47, 0.0, 1.36, 2.62], "volume_change_per_unit_strain": 1.3, "band_gap_eV": [0.715, 0.735, 0.74, 0.598, 0.45], "rise_of_the_valence_top_beyond_its_mean_slope_meV": [101, 48, 0, 91, 179], "what_spin–orbit_coupling_would_add_to_that_rise_meV": [1, 0, 0, -35, -54], "charge_-1": {"change_in_formation_energy_meV": [-102, -42, 0, -108, -222], "mean_distance_from_Fe_to_its_4_nearest_Ge_Å": [2.415, 2.425, 2.437, 2.448, 2.46]}, "charge_-2": {"plane": ["(0 1 0)", "(0 1 0)", null, "(0 0 1)", "(0 0 1)"], "change_in_formation_energy_meV": [-195, -86, 0, -222, -449], "mean_distance_from_Fe_to_its_4_nearest_Ge_Å": [2.395, 2.406, 2.418, 2.429, 2.441]}, "(-1/-2)_above_the_valence_band_eV": [0.392, 0.44, 0.485, 0.371, 0.257]}, "uniaxial_stress_along_[1 1 0]_unless_another_is_named": {"strain_%": [-1.0, 0.0, 1.0], "stress_GPa": [-1.42, 0.0, 1.35], "volume_change_per_unit_strain": 0.64, "band_gap_eV": [0.639, 0.74, 0.616], "rise_of_the_valence_top_beyond_its_mean_slope_meV": [68, 0, 44], "what_spin–orbit_coupling_would_add_to_that_rise_meV": [-27, 0, -12], "charge_-1": {"change_in_formation_energy_meV": [-66, 0, -54], "mean_distance_from_Fe_to_its_4_nearest_Ge_Å": [2.431, 2.437, 2.442]}, "charge_-2": {"direction": ["[1 0 -1]", null, "[1 1 0]"], "change_in_formation_energy_meV": [-132, 0, -107], "mean_distance_from_Fe_to_its_4_nearest_Ge_Å": [2.412, 2.418, 2.423]}, "(-1/-2)_above_the_valence_band_eV": [0.419, 0.485, 0.432]}}, "run_times": ["r²SCAN relaxation and search for lower states of the perfect supercell, in the DFT code (256 atoms): 295 s on 32 vCPUs (AMD EPYC).", "r²SCAN relaxation, in the DFT code, 2 runs (256 atoms): 440 to 3,040 s each on 32 vCPUs (AMD EPYC, Intel Xeon).", "HSE06 relaxation and search for lower states of the perfect supercell, in the DFT code (256 atoms): 84 s on one H200.", "HSE06 relaxation, in the DFT code, 2 runs (256 atoms): 49 to 218 s each on one H100.", "HSE06 relaxation and search for lower states, in the DFT code, 2 runs (256 atoms): 112 to 263 s each on one H100.", "HSE06 relaxations and searches for lower states under strain of the perfect supercell, in the DFT code, 5 runs (256 atoms): 146 to 286 s each on one H200.", "HSE06 relaxations and searches for lower states under strain, in the DFT code, 2 runs (256 atoms): 850 to 2,148 s each on one H100.", "DD-r²SCAN relaxation and search for lower states of the perfect supercell, in the DFT code (256 atoms): 132 s on one H200.", "DD-r²SCAN relaxation and search for lower states, in the DFT code, 2 runs (256 atoms): 174 to 331 s each on one H100.", "r²SCAN relaxation and search for lower states, in the DFT code, 2 runs (256 atoms): 1,447 to 2,378 s each on 32 vCPUs (AMD EPYC, AMD EPYC 9755)."]}